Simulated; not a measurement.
{"property": "nucleation of a metal on a surface: a small cluster, flat against heaped", "metal": "Pd", "atoms": 5, "substrate": "monolayer WSe₂", "series": ["Pd clusters on monolayer WSe₂, by the number of atoms", "Clusters of 5 atoms on monolayer WSe₂, by the metal", "Clusters of 5 Pd atoms, by the substrate"], "slab": "It's one free-standing layer. Its cell has 48 atoms.", "method": "Plane-wave PAW DFT, with a dipole correction, a 2×2 k-mesh and 0.03 eV of Gaussian smearing, from which the energies are extrapolated to none. r²SCAN+rVV10 (cutoff 450 eV) chose the structures. PBEsol (420 eV) and rev-vdW-DF2 (420 eV) relaxed those again wherever they give a value, with no wider search. Each of these has its own lattice constant. In the DFT code each final energy had a search for lower electronic states with collinear spins, which doesn't try every magnetic order. There is no spin–orbit, zero-point or thermal term, and no vibrations were calculated. The free atom is in each method's lowest state, which needn't be the real atom's.", "search": "The learned potentials PET-MAD-S v1.6.0 and PET-OMat-S v1.0.0 (with D3) and a third one relaxed 470 random, grown and altered starts, and any that split or came within 4.3 Å of its periodic image was dropped. r²SCAN+rVV10 at 450 eV on a 1×1 k-mesh shifted off Γ began to relax 20 of their low structures, and went on with 8, of which 4 had the full settings. A potential also chose some of the relaxations' steps, but every structure here ends on DFT's own forces (at most 0.06 eV/Å, or 0.08 in the other relaxed methods).", "definitions": "A cluster is heaped if an atom sits on top of others, or stands over 1.2 Å above one and clearly further from the slab, so an upright one counts. Any other is called flat, and can be tilted, puckered or even three-dimensional. Either may be a saddle. One under which a bond of the slab has parted counts apart, as reacted. Reactions, alloying and defects weren't searched for. But for their difference, the energies are of the lower of flat and heaped, and a positive binding is a gain.", "known_errors": "This method missed our own marks against measurements. In r²SCAN+rVV10, dimers' binding on metals had a median error of 47% (0.09 eV; always guessing the measured median gives 34%), too strong in 6 of 14, with the right sign in 10 of 11 changes over 0.1 eV. Lone atoms' binding, nearly all on metals, had a median error of 26% (0.53 eV; always guessing the measured median gives 15%), too strong in 21 of 26, with the right sign in 48 of 62 changes over 0.1 eV. Whether the flat cluster of six is the lower gave the observed wetting in 50 of 59 pairs, and wrongly said 'wets' in 9 and 'does not wet' in 0, while guessing that metals alone are wetted gets 50. No nitride, silica or passivated face was among these. A search of twice the effort from another seed, on 25 random pairs of this sort, ended over 0.1 eV lower for 8 of 129 structures and as much higher for 1 (by at most 1.2 eV, or 11% of that one's binding against free atoms). It found 6 forms that the first hadn't, and missed 3. With a denser mesh (and a metal one layer thicker) or a wider sheet, the binding per atom of 12 clusters of four against free atoms moved by at most 0.09 eV (2%). Heaped less flat moved by at most 0.11 eV (10% of its mean size), but for one case whose new search missed the lowest heap, by 2.0 eV.", "doubts": ["Bulk Pd is magnetic in r²SCAN+rVV10, which the real metal isn't."], "energies_eV": {"heaped less flat, for the whole cluster (positive if flat is lower)": {"r²SCAN+rVV10": -0.35, "PBEsol": -0.07, "rev-vdW-DF2": -0.41}, "binding per atom, against lone adatoms": {"r²SCAN+rVV10": 0.43, "PBEsol": 0.32, "rev-vdW-DF2": 0.44}, "binding of the last atom, against a lone adatom": {"r²SCAN+rVV10": 0.78, "PBEsol": 0.6, "rev-vdW-DF2": 0.79}, "energy per atom over the bulk metal": {"r²SCAN+rVV10": 1.76, "PBEsol": 1.74, "rev-vdW-DF2": 1.62}, "binding per atom, against free atoms": {"r²SCAN+rVV10": 2.68, "PBEsol": 2.71, "rev-vdW-DF2": 2.4}, "binding against two clusters, of 3 and 2 atoms": {"r²SCAN+rVV10": 1.33, "PBEsol": 0.87, "rev-vdW-DF2": 1.37}}, "agreement_on_the_sign": {"heaped less flat, for the whole cluster (positive if flat is lower)": "all 3 methods agree", "binding per atom, against lone adatoms": "all 3 methods agree"}, "structures_in_r²SCAN+rVV10": {"surface_cell_ang": [[13.2, 0.0], [6.6, 11.43]], "flat": {"shape": "three-dimensional", "raised_atoms": 0, "distances_between_neighbours_ang": [2.7, 2.72, 2.73, 2.76, 2.77, 2.79, 2.84], "each_atom's_nearest_in_the_slab_ang": ["Se 2.38, Se 2.51, Se 2.52", "Se 2.40", "Se 2.41", "Se 2.38", "Se 2.41, Se 2.46, Se 2.53"], "heights_over_the_clean_slab's_highest_atom_but_H_ang": [1.45, 2.19, 2.16, 2.23, 1.44], "largest_move_of_a_slab_atom_but_H_ang": 0.13, "bader_charge_e": -0.06, "atoms'_Hirshfeld_moments_muB": [0.0, 0.0, 0.0, 0.0, 0.0], "moment_of_the_cell_muB": 0.0, "highest_filled_and_lowest_empty_level_on_the_mesh_from_the_vacuum_eV": [-4.43, -3.85], "binding_within_the_cluster_lifted_off_and_frozen_eV": 7.99, "binding_of_that_frozen_cluster_to_the_slab_eV": 5.07, "distance_to_its_periodic_image_ang": 8.5, "atoms_from_its_middle_ang": ["Pd 1.91 -2.14 -0.44", "Pd -0.52 -0.87 0.30", "Pd 1.83 0.50 0.26", "Pd -0.47 1.92 0.34", "Pd -2.75 0.59 -0.45"], "nearest_slab_atoms_ang": ["Se -1.16 1.64 -1.92", "Se 0.29 -1.24 -1.93", "Se 2.07 1.55 -1.89", "Se -2.93 -1.41 -1.87", "Se 3.78 -1.25 -1.87", "Se 2.05 -4.23 -1.84", "Se -4.61 1.59 -1.85", "W -2.91 0.60 -3.52", "W 2.05 -2.26 -3.51"]}, "heaped": {"shape": "three-dimensional", "raised_atoms": 1, "distances_between_neighbours_ang": [2.52, 2.52, 2.6, 2.6, 2.6, 2.6, 2.83, 2.9, 2.91], "each_atom's_nearest_in_the_slab_ang": ["Se 2.35", "Se 2.48", "Se 2.35", "Se 2.47", "Se 4.71"], "heights_over_the_clean_slab's_highest_atom_but_H_ang": [2.27, 2.44, 2.27, 2.42, 4.33], "largest_move_of_a_slab_atom_but_H_ang": 0.09, "bader_charge_e": -0.01, "atoms'_Hirshfeld_moments_muB": [0.3, 0.4, 0.3, 0.3, 0.4], "moment_of_the_cell_muB": 2.0, "highest_filled_and_lowest_empty_level_on_the_mesh_from_the_vacuum_eV": [-4.61, -4.1], "binding_within_the_cluster_lifted_off_and_frozen_eV": 9.87, "binding_of_that_frozen_cluster_to_the_slab_eV": 3.54, "distance_to_its_periodic_image_ang": 9.7, "atoms_from_its_middle_ang": ["Pd 0.72 -1.26 -0.47", "Pd 1.85 1.07 -0.31", "Pd -0.73 1.25 -0.47", "Pd -1.87 -1.08 -0.33", "Pd 0.03 0.02 1.58"], "nearest_slab_atoms_ang": ["Se 0.82 -1.48 -2.82", "Se -0.87 1.45 -2.82", "Se -2.49 -1.44 -2.70", "Se 2.43 1.40 -2.69"]}}, "lone_adatom": {"binding_against_the_free_atom_eV": {"r²SCAN+rVV10": 2.25, "PBEsol": 2.39, "rev-vdW-DF2": 1.97}, "in_r²SCAN+rVV10": {"each_atom's_nearest_in_the_slab_ang": ["Se 2.42, Se 2.42, Se 2.42"], "heights_over_the_clean_slab's_highest_atom_but_H_ang": [1.35], "largest_move_of_a_slab_atom_but_H_ang": 0.15, "bader_charge_e": 0.05, "atoms'_Hirshfeld_moments_muB": [0.0], "moment_of_the_cell_muB": 0.0, "highest_filled_and_lowest_empty_level_on_the_mesh_from_the_vacuum_eV": [-5.24, -3.31]}}, "free_atom's_unpaired_electrons": {"r²SCAN+rVV10": 0.0, "PBEsol": 0.0, "rev-vdW-DF2": 0.0, "HSE06+D3(BJ)": 0.0}, "bulk_metal_cohesive_energy_eV": {"r²SCAN+rVV10": 4.44, "PBEsol": 4.44, "rev-vdW-DF2": 4.02}, "clean_slab_in_r²SCAN+rVV10": {"band_edges_from_the_vacuum_on_a_3x3_mesh_through_Gamma_eV": [-5.35, -3.64]}, "other_runs": "Those of the lone adatom, the clean slab and the other references are in this pair's record of two atoms, and each smaller cluster's in its own.", "run_times": ["relaxations with a learned potential, and not DFT, 5 runs (53 atoms): 1 to 14 s each on one shared H100.", "search for a cluster's structures on the learned potential PET-MAD-S v1.6.0 (53 atoms): 252 s on 8 vCPUs (AMD EPYC).", "search for a cluster's structures on the learned potential PET-OMat-S v1.0.0 (53 atoms): 139 s on 8 vCPUs (Intel Xeon).", "r²SCAN+rVV10 points of a first look at a cluster, in the DFT code, 6 runs (53 atoms): 166 to 307 s each on 8 vCPUs (AMD EPYC 9755).", "r²SCAN+rVV10 points of a first look at a cluster (first steps chosen on PET-OMat-S v1.0.0, corrected to them), in the DFT code, 7 runs (53 atoms): 216 to 390 s each on 8 vCPUs (AMD EPYC 9755, Intel Xeon).", "r²SCAN+rVV10 points of a first look at a cluster (first steps chosen on PET-MAD-S v1.6.0, corrected to them), in the DFT code, 7 runs (53 atoms): 160 to 256 s each on 8 vCPUs (AMD EPYC 9755).", "r²SCAN+rVV10 points that relax a cluster (first steps chosen on PET-MAD-S v1.6.0, corrected to them), in the DFT code, 4 runs (53 atoms): 70 to 118 s each on 8 vCPUs (AMD EPYC 9755, Intel Xeon).", "r²SCAN+rVV10 points that relax a cluster (first steps chosen on PET-OMat-S v1.0.0, corrected to them), in the DFT code, 2 runs (53 atoms): 70 to 692 s each on 8 vCPUs (AMD EPYC 9755).", "r²SCAN+rVV10 points that relax a cluster, in the DFT code, 2 runs (53 atoms): 46 to 53 s each on 8 vCPUs (AMD EPYC 9755).", "r²SCAN+rVV10 points that relax a cluster, with the search for lower states (first steps chosen on PET-MAD-S v1.6.0, corrected to them), in the DFT code, 3 runs (53 atoms): 306 to 903 s each on 16 vCPUs (AMD EPYC, AMD EPYC 9755, Intel Xeon).", "r²SCAN+rVV10 points that relax a cluster, with the search for lower states (first steps chosen on PET-OMat-S v1.0.0, corrected to them), in the DFT code (53 atoms): 774 s on 16 vCPUs (AMD EPYC 9755).", "PBEsol points that relax a cluster, with the search for lower states (first steps chosen on PET-MAD-S v1.6.0, corrected to them), in the DFT code, 2 runs (53 atoms): 310 to 640 s each on 16 vCPUs (AMD EPYC 9755, Intel Xeon).", "rev-vdW-DF2 points that relax a cluster, with the search for lower states (first steps chosen on PET-MAD-S v1.6.0, corrected to them), in the DFT code, 2 runs (53 atoms): 216 to 291 s each on 16 vCPUs (AMD EPYC).", "r²SCAN+rVV10 single points of a cluster lifted off its slab, with the search for lower states, in the DFT code, 2 runs (5 atoms): 163 to 230 s each on 8 vCPUs (AMD EPYC 9755)."]}